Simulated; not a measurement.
{"property": "nucleation of a metal on a surface: a small cluster, flat against heaped", "metal": "Mg", "atoms": 3, "substrate": "Mo(110)", "series": ["Mg clusters on Mo(110), by the number of atoms", "Clusters of 3 atoms on Mo(110), by the metal", "Clusters of 3 Mg atoms, by the substrate"], "slab": "The slab was cut from the bulk crystal, and its lowest 48 atoms are held. Its cell has 96 atoms.", "method": "Plane-wave PAW DFT, with a dipole correction, a 3×3 k-mesh and 0.15 eV of Gaussian smearing, from which the energies are extrapolated to none. r²SCAN+rVV10 (cutoff 450 eV) chose the structures. RPBE (420 eV) and PBEsol (420 eV) relaxed those again wherever they give a value, with no wider search. Each of these has its own lattice constant. In the DFT code each final energy had a search for lower electronic states with collinear spins, which doesn't try every magnetic order. There is no spin–orbit, zero-point or thermal term, and no vibrations were calculated. The free atom is in each method's lowest state, which needn't be the real atom's.", "search": "The learned potentials PET-MAD-S v1.6.0 and PET-OMat-S v1.0.0 (with D3) relaxed 200 random, grown and altered starts, and any that split or came within 4.3 Å of its periodic image was dropped. r²SCAN+rVV10 at 450 eV on a 2×2 k-mesh shifted off Γ began to relax 13 of their low structures, and went on with 8, of which 3 had the full settings. A potential also chose some of the relaxations' steps, but every structure here ends on DFT's own forces (at most 0.06 eV/Å, or 0.08 in the other relaxed methods).", "definitions": "A cluster is heaped if an atom sits on top of others, or stands over 1.2 Å above one and clearly further from the slab, so an upright one counts. Any other is called flat, and can be tilted, puckered or even three-dimensional. Either may be a saddle. One under which a bond of the slab has parted counts apart, as reacted. Reactions, alloying and defects weren't searched for. But for their difference, the energies are of the lower of flat and heaped, and a positive binding is a gain.", "known_errors": "This method missed our own marks against measurements. In r²SCAN+rVV10, dimers' binding on metals had a median error of 47% (0.09 eV; always guessing the measured median gives 34%), too strong in 6 of 14, with the right sign in 10 of 11 changes over 0.1 eV. Lone atoms' binding, nearly all on metals, had a median error of 26% (0.53 eV; always guessing the measured median gives 15%), too strong in 21 of 26, with the right sign in 48 of 62 changes over 0.1 eV. Whether the flat cluster of six is the lower gave the observed wetting in 50 of 59 pairs, and wrongly said 'wets' in 9 and 'does not wet' in 0, while guessing that metals alone are wetted gets 50. No nitride, silica or passivated face was among these. A search of twice the effort from another seed, on 25 random pairs of this sort, ended over 0.1 eV lower for 8 of 129 structures and as much higher for 1 (by at most 1.2 eV, or 11% of that one's binding against free atoms). It found 6 forms that the first hadn't, and missed 3. With a denser mesh (and a metal one layer thicker) or a wider sheet, the binding per atom of 12 clusters of four against free atoms moved by at most 0.09 eV (2%). Heaped less flat moved by at most 0.11 eV (10% of its mean size), but for one case whose new search missed the lowest heap, by 2.0 eV.", "energies_eV": {"binding per atom, against lone adatoms": {"r²SCAN+rVV10": 0.07, "RPBE": 0.08, "PBEsol": 0.07}, "binding of the last atom, against a lone adatom": {"r²SCAN+rVV10": 0.14, "RPBE": 0.14, "PBEsol": 0.13}, "energy per atom over the bulk metal": {"r²SCAN+rVV10": -0.57, "RPBE": -0.44, "PBEsol": -0.57}, "binding per atom, against free atoms": {"r²SCAN+rVV10": 2.39, "RPBE": 1.77, "PBEsol": 2.29}}, "agreement_on_the_sign": {"binding per atom, against lone adatoms": "all 3 methods agree"}, "forms_not_found": {"heaped": "Of the heaped structures that r²SCAN+rVV10 followed, 5 became flat."}, "structures_in_r²SCAN+rVV10": {"surface_cell_ang": [[10.89, -7.7], [7.26, 10.27]], "flat": {"shape": "a line", "raised_atoms": 0, "distances_between_neighbours_ang": [3.21, 3.21], "each_atom's_nearest_in_the_slab_ang": ["Mo 2.75, Mo 2.76, Mo 3.15, Mo 3.16", "Mo 2.76, Mo 2.76", "Mo 2.75, Mo 2.76, Mo 3.15, Mo 3.15"], "heights_over_the_clean_slab's_highest_atom_but_H_ang": [2.25, 2.3, 2.25], "largest_move_of_a_slab_atom_but_H_ang": 0.06, "bader_charge_e": 3.24, "atoms'_Hirshfeld_moments_muB": [0.0, 0.0, 0.0], "moment_of_the_cell_muB": 0.0, "work_function_eV": 3.84, "binding_within_the_cluster_lifted_off_and_frozen_eV": 0.29, "binding_of_that_frozen_cluster_to_the_slab_eV": 6.87, "distance_to_its_periodic_image_ang": 6.2, "atoms_from_its_middle_ang": ["Mg 1.85 2.62 -0.01", "Mg 0.00 0.00 0.03", "Mg -1.85 -2.62 -0.02"], "nearest_slab_atoms_ang": ["Mo -0.92 -1.29 -2.23", "Mo 0.92 1.29 -2.23", "Mo -2.75 -3.89 -2.30", "Mo 2.75 3.89 -2.30", "Mo 0.01 -3.86 -2.24", "Mo -3.64 -1.28 -2.24", "Mo -0.01 3.86 -2.24", "Mo 3.64 1.28 -2.24", "Mo 1.84 -1.30 -2.26", "Mo -1.84 1.30 -2.26"]}}, "lone_adatom": {"binding_against_the_free_atom_eV": {"r²SCAN+rVV10": 2.31, "RPBE": 1.69, "PBEsol": 2.21}, "in_r²SCAN+rVV10": {"each_atom's_nearest_in_the_slab_ang": ["Mo 2.78, Mo 2.78, Mo 3.12, Mo 3.14"], "heights_over_the_clean_slab's_highest_atom_but_H_ang": [2.25], "largest_move_of_a_slab_atom_but_H_ang": 0.04, "bader_charge_e": 1.08, "atoms'_Hirshfeld_moments_muB": [0.0], "moment_of_the_cell_muB": 0.0, "work_function_eV": 4.32}}, "free_atom's_unpaired_electrons": {"r²SCAN+rVV10": 0.0, "RPBE": 0.0, "PBEsol": 0.0}, "bulk_metal_cohesive_energy_eV": {"r²SCAN+rVV10": 1.82, "RPBE": 1.33, "PBEsol": 1.72}, "clean_slab_in_r²SCAN+rVV10": {"work_function_eV": 4.75}, "other_runs": "Those of the lone adatom, the clean slab and the other references are in this pair's record of two atoms, and each smaller cluster's in its own.", "run_times": ["search for a cluster's structures on the learned potential PET-MAD-S v1.6.0 (99 atoms): 219 s on 8 vCPUs (Intel Xeon).", "search for a cluster's structures on the learned potential PET-OMat-S v1.0.0 (99 atoms): 273 s on 8 vCPUs (Intel Xeon).", "r²SCAN+rVV10 points of a first look at a cluster (first steps chosen on PET-MAD-S v1.6.0, corrected to them), in the DFT code, 5 runs (99 atoms): 19 to 36 s each on one H100.", "r²SCAN+rVV10 points of a first look at a cluster (first steps chosen on PET-OMat-S v1.0.0, corrected to them), in the DFT code, 8 runs (99 atoms): 17 to 23 s each on one H100.", "r²SCAN+rVV10 points that relax a cluster (first steps chosen on PET-MAD-S v1.6.0, corrected to them), in the DFT code, 2 runs (99 atoms): 16 s each on one H100.", "r²SCAN+rVV10 points that relax a cluster (first steps chosen on PET-OMat-S v1.0.0, corrected to them), in the DFT code, 3 runs (99 atoms): 31 to 61 s each on one H100.", "r²SCAN+rVV10 points that relax a cluster, with the search for lower states (first steps chosen on PET-OMat-S v1.0.0, corrected to them), in the DFT code, 3 runs (99 atoms): 52 to 112 s each on one H100.", "RPBE points that relax a cluster, with the search for lower states (first steps chosen on PET-OMat-S v1.0.0, corrected to them), in the DFT code (99 atoms): 33 s on one H100.", "PBEsol points that relax a cluster, with the search for lower states (first steps chosen on PET-OMat-S v1.0.0, corrected to them), in the DFT code (99 atoms): 30 s on one H100.", "r²SCAN+rVV10 single points of a cluster lifted off its slab, with the search for lower states, in the DFT code (3 atoms): 10 s on one H100."]}